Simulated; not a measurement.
{"reaction": "SiCl(CH3)3 + SiH(OSiH3)3 → SiH(CH3)3 + SiCl(OSiH3)3", "site": "SiH(OSiH3)3 stands for a hydride. The surface is silica.", "what": "Exchange. It breaks Si–Cl and Si–H, and makes Si–H and Si–Cl.", "about": "In area-selective deposition, unwanted growth often starts at a few sites or flaws of the surface that should stay bare. This is one first reaction at such a site, of a precursor, a fragment of one, an inhibitor, a co-reactant or a by-product. The second reactant is a small molecule that stands for one site of a surface, and its other groups only cap the bonds that would go on into the solid. It's free in the gas, so it lacks the solid's stiffness, crowding and neighbouring sites, and a cap that bends round and binds can set a value or a trend. Each molecule is taken as a monomer, though some dimerise, as many of Al's do. The entropies and rates are those of two free molecules, so they don't give a chance of sticking to a surface. The reaction was listed by rule, so the same pair may react faster in another way, and its molecules may never have been made. A complex may be held by a cap, and needn't be the lowest. Formulas show which atoms were joined at the start, and no multiple bonds.", "method": {"program": "PySCF 2.15.1, in Gaussian basis sets with density fitting. Elements beyond Kr have scalar-relativistic core potentials, and lighter ones no relativity.", "search": "The learned potential OrbMol-v2 searched each molecule's shapes, conformers and spins. It sought the path from random guesses with the bonds half made, and by drawing the free molecules together, and followed each saddle down on both sides. Isomers of one complex are taken to interconvert freely.", "structures": "The lowest few forms of each molecule and the lowest path's saddles were relaxed in ωB97X-D3(BJ), in def2-TZVP with def2-SVP on C and H. So were that path's intermediates, and the reactants' complex and the deepest one where the potential binds them by over 34 kJ/mol, in one whole spin. That functional also gave the harmonic vibrations (by finite differences), the dipoles, the Mayer bond orders and the Hirshfeld charges, whose free atoms are spherical, spin-restricted Hartree–Fock ones.", "energies": "Single points on those structures in def2-TZVPD, with no counterpoise correction. ωB97M-V is the main method, and each molecule has the spin that is lowest in it. Open shells are unrestricted, and so is a singlet saddle, pair's complex or molecule with a partly filled d shell, where ωB97X-D3(BJ) finds that lower. Those states were tested for stability only in that functional, from which the others start. The d⁰ molecules of Cr, Ru and Os were tested too, unless a doubt says otherwise, but are taken as open shells only where all four functionals prefer that by 8 kJ/mol or more, since exact exchange favours it. Other singlet molecules are restricted and untested. r²SCAN has no exact exchange, and usually puts barriers too low. Spin–orbit coupling is left out, but for the levels of free O, OH and halogen atoms, which are from separate first-order PBE0 runs in our DFT code.", "CCSD(T)": "On restricted Hartree–Fock orbitals with a frozen core, in def2-TZVPP, plus MP2's change on going to def2-QZVPP. It isn't extrapolated to a complete basis. Transition metals' outer s and p shells, and the d shells of Ga to Br and In to I, are correlated in these valence bases with no counterpoise correction, which overbinds their saddles and complexes (by up to 26 kJ/mol, or 39%, in a few tests in MP2).", "thermal_terms": "Ideal gases at 1 bar, of rigid rotors with unscaled harmonic vibrations, each in one conformer. The entropy of modes under about 100 cm⁻¹ is damped by Grimme's formula. All the methods share these terms.", "rates": "Transition-state theory from the free reactants over each saddle, with Eckart's tunnelling. That is in series with their meeting, as hard spheres 5 Å across, and with the products' parting, by detailed balance with such a meeting (or for a single product, with its falling apart at kT/h). They're forward rates, in the limit of high pressure, with any complex in a steady state. An error of 10 kJ/mol changes one eightfold at 300 °C. The shared entropies' error can be tenfold too, and isn't in the spread."}, "known_errors": ["Against measurements on small molecules, ωB97M-V missed three of our five marks. Its reaction enthalpies are off by 7 kJ/mol on average (8%) in 27 cases with no transition metal, which passed, and by 20 (24%) in 14 with one, which missed. Its 16 rates of abstraction are off threefold on average, which passed. Its 12 other rates are off twentyfold, and their changes between like cases by 106%, which missed. The worst are its only two of transition metals: Ti(NMe2)4 with NH3 is ten million times too slow, for no known reason, and Fe(CO)4 with H2, which changes spin, 20,000 times too fast. Its 20 activation energies are off by 7 kJ/mol (42%), which missed. In that order CCSD(T), which lacks that Ti case, is off by 6%, 16%, elevenfold, eightfold and 21%. Four more cases have no calculated rate. Nearly all the rates are of silanes and germanes, and none is of Mo, W, Ru, Rh or Ir, nor of an exchange between centres, a silylation, an addition to an oxo or a transfer of O.", "In 47 random cases with a rate, most of them small, a separate search from other random starts gave one over ten times higher in 1 (2%), by 300,000 times, and over ten times lower in 2.", "DFT refines only the potential's lowest saddle for a stage, unless that fails. ", "No site's model was checked against a measurement on a surface. So a small difference between two sites may be chance."], "molecules": {"SiCl(CH3)3": {"spin": "singlet", "reacting_bonds": ["Si–Cl 2.08 Å, order 1.09"], "charges_e": ["Si +0.39"], "dipole_D": 2.32, "symmetry_number": 3}, "SiH(OSiH3)3": {"spin": "singlet", "reacting_bonds": ["Si–H 1.47 Å, order 0.97"], "charges_e": ["Si +0.56"], "dipole_D": 0.9, "symmetry_number": 3}, "SiH(CH3)3": {"spin": "singlet", "reacting_bonds": ["Si–H 1.49 Å, order 0.94"], "charges_e": ["Si +0.36"], "dipole_D": 0.64, "symmetry_number": 3}, "SiCl(OSiH3)3": {"spin": "singlet", "reacting_bonds": ["Si–Cl 2.06 Å, order 1.12"], "charges_e": ["Si +0.57"], "dipole_D": 0.12, "symmetry_number": 3}}, "reaction_enthalpy_at_298_K_kJ_mol": {"ωB97M-V": 10.6, "PW6B95-D3(BJ)": 12.0, "PBE0-D3(BJ)": 10.2, "r²SCAN-D4": 7.9, "CCSD(T)": 8.3, "range": "4.1 kJ/mol, 42% of their mean size", "signs": "agree"}, "of_which_zero_point_kJ_mol": -2.4, "reaction_entropy_at_298_K_J_mol_K": 10.9, "ωB97M-V_reaction_free_energy_at_1_bar_kJ_mol": {"100 °C": 7.0, "200 °C": 6.8, "300 °C": 6.6, "400 °C": 6.6}, "paths": [{"whole_spin": "singlet", "tries": 200, "path": "The lowest found. A lower one may exist.", "stages": [{"saddle_between": "the reactants' complex and the products' complex, by descents in DFT", "imaginary_mode_cm-1": "139i", "enthalpy_over_the_free_reactants_at_298_K_kJ_mol": {"ωB97M-V": 164.3, "PW6B95-D3(BJ)": 155.5, "PBE0-D3(BJ)": 158.4, "r²SCAN-D4": 160.2, "range": "8.8 kJ/mol, 6% of their mean size", "signs": "agree"}, "of_which_zero_point_kJ_mol": 5.6, "entropy_at_298_K_J_mol_K": -196.4, "parting": ["Si–Cl 2.68 Å, order 0.35", "Si–H 1.55 Å, order 0.53"], "forming": ["Si–H 1.64 Å, order 0.40", "Si–Cl 2.71 Å, order 0.33"], "other_bonds_between_the_two": ["Si–Si 3.00 Å, order 0.17"], "charge_on_the_first_reactants_atoms_e": 0.05, "structure_Å": "C 0.00 0.00 0.00; H 1.04 0.27 0.25; H -0.43 0.74 -0.68; H 0.01 -0.97 -0.53; Si -1.00 -0.14 1.55; C 0.14 -0.78 2.90; H 0.91 -0.02 3.12; H -0.41 -0.98 3.84; H 0.65 -1.71 2.61; C -1.93 1.28 2.28; H -1.23 1.88 2.89; H -2.72 0.91 2.95; H -2.40 1.91 1.51; Cl -3.06 -0.35 -0.14; Si -3.57 -3.33 -1.04; H -2.31 -2.93 -1.71; H -3.83 -4.76 -1.33; H -4.72 -2.53 -1.50; O -3.40 -3.27 0.61; Si -3.13 -2.24 1.80; H -1.72 -1.61 1.65; O -4.31 -1.32 2.39; Si -5.53 -0.37 1.78; H -5.12 1.04 1.69; H -6.61 -0.48 2.79; H -6.03 -0.89 0.49; O -2.64 -3.13 3.08; Si -2.95 -2.99 4.69; H -4.37 -3.31 4.98; H -2.66 -1.60 5.15; H -2.06 -3.94 5.40"}]}], "rates": {"°C": [100, 200, 300, 400], "log10_rate_constant_cm3_per_molecule_and_s": {"ωB97M-V": [-39.7, -34.6, -31.3, -28.9], "PW6B95-D3(BJ)": [-38.4, -33.7, -30.5, -28.3], "PBE0-D3(BJ)": [-38.8, -34.0, -30.8, -28.5], "r²SCAN-D4": [-39.1, -34.2, -30.9, -28.6], "range": [1.3, 0.9, 0.8, 0.6]}, "ωB97M-V_log10_chance_per_collision": [-30.1, -25.1, -21.8, -19.5], "ωB97M-V_limited_at_300_°C_by": "a saddle", "ωB97M-V_tunnelling_factor_at_the_highest_saddle": [1.0, 1.0, 1.0, 1.0]}, "run_times": ["search over shapes, conformers and spins, with the learned potential OrbMol-v2, 4 runs (14 to 17 atoms): 17 to 73 s each on 4 vCPUs (AMD EPYC, Intel Xeon).", "ωB97X-D3(BJ) relaxations and vibrations, and single points in four functionals, in PySCF, 2 runs (14 to 17 atoms): 279 to 1,118 s each on 8 vCPUs (AMD EPYC, Intel Xeon).", "ωB97X-D3(BJ) relaxations and vibrations, and single points in four functionals, in PySCF (14 atoms): 213 s on 4 vCPUs (AMD EPYC).", "ωB97X-D3(BJ) relaxations and vibrations, and single points in four functionals, in PySCF (17 atoms): 846 s on 16 vCPUs (AMD EPYC).", "search for a reaction's path, with the learned potential OrbMol-v2, 2 runs (31 atoms): 845 to 1,469 s each on 16 vCPUs (AMD EPYC, Intel Xeon).", "ωB97X-D3(BJ) saddle search and vibrations, and single points in four functionals, in PySCF (31 atoms): 7,160 s on 32 vCPUs (AMD EPYC).", "CCSD(T) in a triple-zeta basis, and MP2 in that and a quadruple-zeta one, in PySCF, 2 runs (14 to 17 atoms): 504 to 1,438 s each on 16 vCPUs (AMD EPYC).", "CCSD(T) in a triple-zeta basis, and MP2 in that and a quadruple-zeta one, in PySCF (14 atoms): 525 s on 8 vCPUs (Intel Xeon).", "CCSD(T) in a triple-zeta basis, and MP2 in that and a quadruple-zeta one, in PySCF (17 atoms): 2,468 s on 32 vCPUs (AMD EPYC)."]}